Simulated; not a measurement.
{"formula": "KBa3NpS6", "space_group": "R-3c", "property": "magnetic ordering temperature, exchange couplings and magnons", "method": {"name": "r²SCAN+rVV10 fit to collinear orders' energies, with a classical Monte Carlo", "program": "The DFT code and UppASD 6.0.2", "known_error": "Our tests had too few crystals with such spins to give its error."}, "notes": ["The couplings are from the energies of collinear orders, with the relaxed crystal held. 10 runs were made, in cells of up to 44 atoms. The k-meshes have 16 to 32 points.", "The Curie–Weiss temperature is much rougher than an ordering temperature, and can have the wrong sign where couplings compete.", "With the same couplings, quantum spins S would have mean-field and Curie–Weiss temperatures (S + 1)/S times as large as these classical ones.", "The remaining notes are on the crystal's structure and ground state.", "A partly filled 5f shell has several states in r²SCAN, and a calculation can end in one that is up to 0.1 eV per atom above the lowest, with another gap and another ranking of the magnetic orders.", "The ground state's moments on neptunium are the spins alone, without the orbital moments that spin–orbit coupling brings. The real moments on neptunium, and their order, may be quite different, or they may vanish.", "r²SCAN puts the filled 5f levels of neptunium too high and the empty ones too low, so the real gap may be much wider than r²SCAN's.", "The ground state's two gaps alone don't show whether spin–orbit coupling has inverted the bands.", "With spin–orbit coupling a gap in r²SCAN+rVV10 is usually too narrow, unless the bands are inverted, so it needn't be nearer the real one than the gap without.", "r²SCAN+rVV10 can choose the wrong magnetic order, or give one to a crystal that really has none."], "caution": "Some of these results are doubtful; see the notes after them.", "values": {"neel_temperature_K": null}, "structure": {"cell": {"a": 12.06, "c": 15.102}, "sites": [["K", "6a", 0, 0, 0.25], ["Ba", "18e", 0.3682, 0, 0.25], ["Np", "6b", 0, 0, 0], ["S", "36f", 0.026, 0.1895, 0.4001]], "relaxed_in": "r²SCAN+rVV10", "starting_structure": "a guess, made by putting other elements into another crystal's structure, and relaxing or resizing it with learned potentials"}, "ground_state": {"method": "r²SCAN+rVV10", "program": "dft", "energy_above_hull_meV_per_atom": 1, "magnetic_order": "antiferromagnetic"}, "notes_on_the_results": {"notes": ["Because of the f moments of Np, none of the figures below is given as a value.", "They are fitted to E = −Σ J e·e over pairs of unit vectors, so a positive J favours parallel spins. There are 3 couplings, out to 8.6 Å, which take in those of longer bonds. The fit misses the energies by 0.02 meV per spin, where those energies span 4.9 meV per spin. The spins are Np 2.0 μB, by the orders' net moments. Spin–orbit coupling is left out, and the functional describes the f moments of Np badly, so what follows may be far from the truth.", "The chief couplings in meV, each with the first atom's number of such neighbours and how their spins lie: Np–Np −0.81 (6 at 7.40 Å, opposed), −0.04 (2 at 7.55 Å, opposed), −0.10 (6 at 8.59 Å, parallel).", "All of one atom's couplings add up to: Np +4.30 meV. In such a sum each counts as positive where it favours this order. In the model, parallel spins lie 4.9 meV per spin above this order, with the structure held.", "In the model this order is stable against every small turn, so no spiral, canting or other order lies lower.", "In a classical Monte Carlo (UppASD) it orders at 11 K, against 17 K in mean field. The Curie–Weiss temperature is −21 K for these classical spins.", "Magnons, by UppASD's linear spin-wave theory without anisotropy: their band is 4.5 meV wide, and long waves travel at 3.4 km/s in the fastest direction and 1.5 in the slowest."]}, "run_times": {"this_property": ["r²SCAN+rVV10 single point, 10 runs (spin-polarised): from 34 s (22 atoms, 32 k-points) to 4.2 min (44 atoms, 16 k-points) on 16 vCPUs (Intel Xeon), summing to 19 min.", "UppASD, classical Heisenberg Monte Carlo temperature scan with the model's ground state and spin waves (2 spins and 14 couplings per cell, supercells of some thousands of spins): 16 s on 16 vCPUs (AMD EPYC).", "Together these used 5.2 vCPU-hours."]}}